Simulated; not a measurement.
{"formula": "YNi3B", "space_group": "Imma", "property": "plasma frequency and Fermi velocity", "method": {"name": "r²SCAN", "program": "The DFT code and BoltzTraP2 26.3.1", "known_error": "In our tests on 28 metals, its plasma frequencies missed the measured ones by 13% in the median and were mostly too high, most of all in the magnets Fe and FeSn, at 1.7 and 2.6 times the measured."}, "notes": ["BoltzTraP2 interpolated the bands from 1718 irreducible k-points. The sums over the Fermi surface are at 300 K, without spin–orbit coupling. The plasma frequency is Drude's, unscreened. All electrons are taken to have one mean free path λ, which isn't calculated. Correlations that make electrons heavier are left out."], "structure": {"cell": {"a": 4.819, "b": 6.921, "c": 8.085}, "sites": [["Y", "4e", 0, 0.25, 0.4341], ["Ni", "4a", 0, 0, 0], ["Ni", "8g", 0.25, 0.5687, 0.25], ["B", "4e", 0, 0.25, 0.8705]], "relaxed_in": "r²SCAN", "starting_structure": "a guess, made by putting other elements into another crystal's structure, and relaxing or resizing it with learned potentials"}, "values": {"plasma_frequency_eV": 2.47, "rms_fermi_velocity_1e5_m_per_s": 2.49, "resistivity_times_mean_free_path_1e-16_ohm_m2": 22.4, "lowest_plasma_frequency_eV": 2.02, "highest_plasma_frequency_eV": 2.98, "resistivity_times_mean_free_path_along_best_axis_1e-16_ohm_m2": 16.3, "resistivity_times_mean_free_path_along_worst_axis_1e-16_ohm_m2": 30.7}, "ground_state": {"method": "r²SCAN", "program": "dft", "energy_above_hull_meV_per_atom": 30, "magnetic_order": "none"}, "notes_on_the_results": {"notes": ["The plasma frequency is 2.98 eV along b, 2.32 along c and 2.02 along a, with a root mean square of 2.47. On their own k-mesh, these sums have 0.51 states per eV and atom at the Fermi level.", "The resistivity times λ is 16.3 × 10⁻¹⁶ Ω m² along b, 24.9 along c and 30.7 along a, with a harmonic mean of 22.4."]}, "run_times": {"this_property": ["r²SCAN single point with band energies, 8 runs (10 atoms, 360 k-points): from 9 s (bands at 249 k-points) to 19 s (bands at 859 k-points) on 16 vCPUs (AMD EPYC), summing to 2.0 min.", "BoltzTraP2, band interpolation and Boltzmann transport, 4 runs (10 atoms, 6 bands): from 3 s (106 irreducible k-points) to 21 s (1,718 irreducible k-points) on 4 vCPUs (AMD EPYC), summing to 34 s.", "Together these used 35 vCPU-minutes."]}}